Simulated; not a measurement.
{"formula": "KBa3RhO6", "space_group": "R-3c", "property": "magnetic ordering temperature, exchange couplings and magnons", "method": {"name": "r²SCAN fit to collinear orders' energies, with a classical Monte Carlo", "program": "The DFT code and UppASD 6.0.2", "known_error": "On insulators in our tests, it came within a quarter of the measured ordering temperature for 8 of 17, and was mostly too high."}, "notes": ["These values belong to the calculated collinear order, which may well not be the real one, and another order would have others.", "The couplings are from the energies of collinear orders, with the relaxed crystal held. 10 runs were made, in cells of up to 44 atoms. The k-meshes have 54 to 108 points. The order's distortion, which is averaged out of the structure, is left out of these runs too. It lowers the calculated order, so the model can understate that order's stability and its ordering temperature.", "The Curie–Weiss temperature is much rougher than an ordering temperature, and can have the wrong sign where couplings compete.", "With the same couplings, quantum spins S would have mean-field and Curie–Weiss temperatures (S + 1)/S times as large as these classical ones.", "The remaining notes are on the crystal's structure and ground state.", "r²SCAN can choose the wrong magnetic order, or give one to a crystal that really has none."], "caution": "Some of these results are doubtful; see the notes after them.", "structure": {"cell": {"a": 10.055, "c": 12.673}, "sites": [["K", "6a", 0, 0, 0.25], ["Ba", "18e", 0.3613, 0, 0.25], ["Rh", "6b", 0, 0, 0], ["O", "36f", 0.019, 0.1726, 0.4097]], "relaxed_in": "r²SCAN", "starting_structure": "a guess, made by putting other elements into another crystal's structure, and relaxing or resizing it with learned potentials"}, "values": {"curie_temperature_K": null}, "ground_state": {"method": "r²SCAN", "program": "dft", "energy_above_hull_meV_per_atom": 0, "magnetic_order": "ferromagnetic", "kind_of_order_is_decided_in_this_method": false}, "notes_on_the_results": {"notes": ["Those differ slightly, which adds to the error of any difference between the runs, and can by itself fail a check.", "The fit is too poor for any of the figures below to be given as a value. Such a misfit comes from couplings of more than two spins, from orbitals that are filled differently in different orders, or from longer couplings than could be fitted.", "They are fitted to E = −Σ J e·e over pairs of unit vectors, so a positive J favours parallel spins. There are 3 couplings, out to 7.2 Å, which take in those of longer bonds. Of the couplings, 2 are too small to tell from none, and taken as none. The fit misses the energies by 2.3 meV per spin, where those energies span 15 meV per spin. The spins are Rh 2.0 μB, by the orders' net moments. In this method it is a metal, whose couplings can reach much further than these cells show, so the fit is rougher than an insulator's.", "The chief couplings in meV, each with the first atom's number of such neighbours: Rh–Rh +2.51 (6 at 6.18 Å).", "All of one atom's couplings add up to: Rh +15.0 meV.", "In the model this order is stable against every small turn, so no spiral, canting or other order lies lower.", "In a classical Monte Carlo (UppASD) it orders at 42 K, against 58 K in mean field. The Curie–Weiss temperature is +58 K.", "Magnons, by UppASD's linear spin-wave theory without anisotropy: their band is 30 meV wide, and the stiffness D of ħω = Dq² is 81 meV Å², the geometric mean of three principal values that run from 34 to 130. That is an exchange stiffness A of 0.35 pJ/m. The higher magnons would be broadened by the electrons' spin flips.", "The remaining notes are on the crystal's structure and ground state.", "The magnetic order is undecided, since the lowest states are too close to rank with confidence.", "A distortion to a lower symmetry strains the crystal by up to 0.3% and shifts atoms by up to 0.06 Å, which is averaged out in the structure that is given.", "Without a U, the gap in r²SCAN of a compound with moments on an open d shell can be several times too narrow.", "The ground state leaves out spin–orbit coupling, which is strong on Rh, and can change or remove the moments, and with them the order and any gap."]}, "run_times": {"this_property": ["r²SCAN single point, 2 runs (spin-polarised): 43 s (22 atoms, 108 k-points) and 98 s (44 atoms, 4×4×4 k-mesh) on 16 vCPUs (Intel Xeon).", "r²SCAN single point, 8 runs (spin-polarised): from 17 s (22 atoms, 108 k-points) to 2.3 min (44 atoms, 72 k-points) on 16 vCPUs (Intel Xeon), summing to 8.0 min.", "UppASD, classical Heisenberg Monte Carlo temperature scan with the model's ground state and spin waves (4 spins and 12 couplings per cell, supercells of some thousands of spins): 24 s on 16 vCPUs (AMD EPYC).", "Together these used 2.9 vCPU-hours."]}}